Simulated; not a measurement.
{"formula": "La6Zn23Ge", "space_group": "Fm-3m", "property": "Bader charges", "method": {"name": "r²SCAN, with Bader's analysis of the density", "program": "our DFT code", "known_error": "In our tests on over 100 crystals, our DFT code's and VASP's mean charges of an element differed by 0.01 e in the median, and by about 0.3 e at most, in perchlorates, where our DFT code's match a calculation with all the electrons."}, "notes": ["Sites are numbered by element in the order of the structure's list, and are given only where an element's atoms differ by 0.05 e or more.", "A Bader charge is not an oxidation state: in a salt it's usually smaller, and in an alloy it also counts how the atoms share the space.", "Our own script averages the atoms' charges, and gives any maximum of the density on a bond between two like atoms of a non-metal or metalloid to those atoms.", "Electrons between the atoms, as in an electride, count as an atom's unless the density has a maximum there."], "structure": {"cell": {"a": 13.169}, "sites": [["La", "24e", 0.2763, 0, 0], ["Zn", "4a", 0, 0, 0], ["Zn", "24d", 0, 0.25, 0.25], ["Zn", "32f", 0.1303, 0.1303, 0.1303], ["Zn", "32f", 0.325, 0.325, 0.325], ["Ge", "4b", 0.5, 0.5, 0.5]], "relaxed_in": "r²SCAN", "starting_structure": "a guess, made by putting other elements into another crystal's structure, and relaxing or resizing it with learned potentials"}, "values": {"mean_charges_e": {"La": 1.35, "Zn": -0.28, "Ge": -1.65}, "charges_of_unlike_sites_e": {"Zn1": -0.09, "Zn2": -0.33, "Zn3": -0.26, "Zn4": -0.29}, "mean_basin_volumes_Å3": {"La": 22.5, "Zn": 17.7, "Ge": 29.4}}, "ground_state": {"method": "r²SCAN", "program": "our DFT code", "energy_above_hull_meV_per_atom": 60, "magnetic_order": "none"}, "run_times": {"this_property": ["Our DFT code, r²SCAN single point with Bader charges (30 atoms, 6×6×6 k-mesh): 37 s on 16 vCPUs (Intel Xeon)."]}}